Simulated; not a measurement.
{"formula": "K(O2)4", "space_group": "P1", "property": "magnetic ground state among collinear orders", "method": {"name": "r²SCAN+rVV10", "program": "dft", "known_error": "On insulators without a U in our tests, it told rightly whether a magnet has a net moment or is an antiferromagnet in 124 of 135, missed measured ordered moments by 0.4 μB on average, and gave an order to 9 of 22 that really have none. Its competing phases and elements may have used any of our builds. Put on one zero, their energies agreed within 0.13 meV per atom in nine of ten, but about one magnetic run in fifty ended in another state."}, "notes": ["The moments are spins alone, and a site's is that within a sphere whose radius is about 0.4 of its atom's shortest bond.", "A label such as O7 counts that element's sites, in the structure's order.", "Where the moments lie on non-metals, the gap in r²SCAN+rVV10 can be far narrower than a hybrid functional's."], "caution": "Some of these results are doubtful; see the notes after them.", "structure": {"cell": {"a": 5.247, "b": 5.478, "c": 5.48, "alpha": 90.36, "beta": 105.13, "gamma": 113.7}, "sites": [["K", "1a", 0, 0, 0], ["O", "1a", 0.0076, 0.5756, 0.2992], ["O", "1a", 0.1746, 0.4848, 0.4103], ["O", "1a", 0.2762, 0.0077, 0.6249], ["O", "1a", 0.4386, 0.9079, 0.7439], ["O", "1a", 0.5594, 0.1016, 0.2644], ["O", "1a", 0.7264, 0.005, 0.3822], ["O", "1a", 0.7428, 0.5084, 0.6662], ["O", "1a", 0.9191, 0.428, 0.7923]], "relaxed_in": "r²SCAN+rVV10", "starting_structure": "a guess, made by putting other elements into another crystal's structure, and relaxing or resizing it with learned potentials"}, "values": {"magnetic_order": "ferrimagnetic", "kind_of_order_is_decided_in_this_method": false, "net_moment_μB_per_formula_unit": 3.0, "magnetisation_T": 0.25, "site_moments_μB": {"O7": 0.51, "O2": -0.53, "O8": 0.48, "O1": -0.52, "O4": 0.48, "O5": 0.48, "O3": 0.47, "O6": 0.47}, "list_of_orders": [{"order": "spins opposed in all of the O2–O4 pairs at 2.58 Å, all of the O1–O5 pairs at 2.68 Å, all of the O1–O7 pairs at 2.68 Å and all of the O3–O6 pairs at 2.84 Å", "energy_meV_per_magnetic_atom": -48}, {"order": "the ground state's order (spins opposed in all of the O2–O4 pairs at 2.58 Å, all of the O1–O5 pairs at 2.68 Å, all of the O1–O7 pairs at 2.68 Å and none of the O3–O6 pairs at 2.84 Å)", "energy_meV_per_magnetic_atom": -48}, {"order": "spins opposed in all of the O2–O4 pairs at 2.58 Å, all of the O1–O5 pairs at 2.68 Å, none of the O1–O7 pairs at 2.68 Å and none of the O3–O6 pairs at 2.84 Å", "energy_meV_per_magnetic_atom": -33}, {"order": "parallel spins", "energy_meV_per_magnetic_atom": 0}]}, "ground_state": {"method": "r²SCAN+rVV10", "program": "dft", "energy_above_hull_meV_per_atom": 17}, "notes_on_the_results": {"notes": ["A second start reached a lower form with another magnetic state, so the kind of order isn't decided.", "By their coarse meshes of k-points, the list's energies can be several meV off.", "The crystal's relaxation began in space group C2/m with 9 atoms in the primitive cell, and didn't keep that symmetry.", "Started from a learned potential's guess instead, DFT relaxes the crystal into another form, with space group Cmmm and 14.21 Å³ per atom, which is 14 meV per atom lower, and which the energy above the hull doesn't count. That form is antiferromagnetic, with moments of up to 0.51 μB within atomic spheres.", "The magnetic order is undecided, since the lowest states are too close to rank with confidence. One of them has opposed spins and no net moment, and the values are for another. Spins are parallel out to 1.24 Å, and opposed in all of the O2–O4 pairs at 2.58 Å and in all of the O1–O3 pairs at 2.59 Å.", "This is the lowest state found from 43 collinear starts. The list's distances and energies, per O, are from rougher runs with fewer k-points, on one structure close to the final one. With the two compared states relaxed and with the full k-points, this state lies 17.5 meV per O below parallel spins. The order that is lowest in the list has no final run to set against this one, so the pattern of the opposed spins is in doubt. With the full k-points, and relaxed, the order that promised the most (at −24 in the rougher runs) lies 11.4 meV per O above this state. The list leaves out further states, from −33 up.", "By our own fit to the orders' energies, the couplings compete. So a non-collinear order, which this search leaves out, is likely to be lower.", "A start with parallel spins that is relaxed from this order's structure ends 1.1 meV per O above it. So the larger difference holds a change of structure, and isn't only a coupling of the spins.", "This order would keep the crystal's symmetry, but gains by a distortion that changes it, to which another order led."]}}